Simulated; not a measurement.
{"formula": "Fr2AlF6", "space_group": "Fm-3m", "property": "band gap", "method": {"name": "HSE06, without phonons or spin–orbit coupling", "program": "dft", "known_error": "In our tests HSE06 and r²SCAN disagreed on which magnets are half-metals, as on Co₂MnSi and Co₂FeSi, and we have no test of one spin's gap against measurement."}, "notes": ["HSE06 exaggerates a metal's splitting of the spins, and can make a half-metal of one that really has no such gap, or no moments.", "The calculation keeps the crystal's symmetry, so it could miss a gap that needs orbitals or charges to order, or atoms to pair.", "The remaining notes are on the crystal's structure and ground state.", "Nearly all the compounds of Fr from which the hull is built are copies of like elements' compounds, so a missing competing phase is likelier than usual.", "Without a U, r²SCAN can turn an insulating oxide or halide with moments into a metal.", "r²SCAN can give a metal moments that are too large, or that the real one lacks, and can choose the wrong order."], "caution": "The crystal's structure or ground state is in some doubt; see the notes after the results.", "structure": {"cell": {"a": 9.134}, "sites": [["Fr", "8c", 0.25, 0.25, 0.25], ["Al", "4a", 0, 0, 0], ["F", "24e", 0.197, 0, 0]], "relaxed_in": "r²SCAN", "starting_structure": "a guess, made by putting other elements into another crystal's structure, with its cell estimated from like compounds, by learned potentials and a fit to DFT's volumes"}, "values": {"sizes_of_the_largest_moments_within_atomic_spheres_μB": {"F": 0.16}}, "ground_state": {"method": "r²SCAN", "program": "dft", "energy_above_hull_meV_per_atom": 44, "band_gap_eV": 0.0, "band_gap_with_spin_orbit_eV": 0.0, "magnetic_order": "ferromagnetic", "kind_of_order_is_decided_in_this_method": false}, "notes_on_the_results": {"notes": ["It is a half-metal in HSE06: the majority spin has a gap of 9.24 eV, with the Fermi level about 0.8 eV above the gap's lower edge.", "In r²SCAN it is a half-metal too.", "The remaining notes are on the crystal's structure and ground state.", "The magnetic order is undecided, since the lowest states are too close to rank with confidence."]}, "run_times": {"this_property": ["HSE06 single point with band energies (9 atoms, 5×5×5 k-mesh, bands at 10 k-points, spin-polarised): 36 s on 32 vCPUs (Intel Xeon)."]}}